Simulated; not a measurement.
{"formula": "SrY7", "space_group": "Fm-3m", "property": "magnetic ground state among collinear orders", "method": {"name": "r²SCAN", "program": "dft", "known_error": "On metals with no moment on V to Ni or in an f shell in our tests, it told rightly whether a magnet has a net moment or is an antiferromagnet in 4 of 7, gave moments to 7 of 18 that have no magnetic order, and made weak magnets' moments several times too large. Its competing phases and elements may have used any of our builds. Put on one zero, their energies agreed within 0.13 meV per atom in nine of ten, but about one magnetic run in fifty ended in another state."}, "notes": ["The moments are spins alone, and a site's is that within a sphere whose radius is about 0.4 of its atom's shortest bond.", "A label such as Y1 counts that element's sites, in the structure's order.", "r²SCAN can give a metal moments that are too large, or that the real one lacks, and can choose the wrong order."], "caution": "Some of these results are doubtful; see the notes after them.", "structure": {"cell": {"a": 10.458}, "sites": [["Y", "4a", 0, 0, 0], ["Y", "24d", 0, 0.25, 0.25], ["Sr", "4b", 0.5, 0.5, 0.5]], "relaxed_in": "r²SCAN", "starting_structure": "a guess, made by putting other elements into a known structure and scaling its cell"}, "values": {"magnetic_order": "antiferromagnetic", "kind_of_order_is_decided_in_this_method": true, "net_moment_μB_per_formula_unit": 0.0, "site_moments_μB": {"Y1": [0.63, -0.63], "Y2": [0.12, -0.12, 0.0], "Sr": [0.22, -0.22]}, "list_of_orders": [{"order": "parallel spins (0.6 μB on Y)", "energy_meV_per_magnetic_atom": 0}, {"order": "spins opposed in 2/3 of the Y2–Y2 pairs at 5.25 Å", "energy_meV_per_magnetic_atom": 2.6}, {"order": "spins opposed in 3/5 of the Y1–Y2 pairs at 3.71 Å, 2/3 of the Y2–Y2 pairs at 5.25 Å and 2/3 of the Y1–Y1 pairs at 7.43 Å (0.2 to 0.4 μB on only 6/7 of the Y)", "energy_meV_per_magnetic_atom": 3.8}]}, "ground_state": {"method": "r²SCAN", "program": "dft", "energy_above_hull_meV_per_atom": 155}, "notes_on_the_results": {"notes": ["By their coarse meshes of k-points, the list's energies can be several meV off.", "Spins are opposed in 2/3 of the Y1–Y1 pairs at 7.40 Å and in none at 10.46 Å. The spins form alternating (100) layers, 5.2 Å apart.", "This is the lowest state found from 15 collinear starts. The list's distances and energies, per magnetic atom, are from rougher runs with fewer k-points, on the structure relaxed from parallel spins. The order that ends lowest has 2/3 of Y1–Y1 at 7.43 Å opposed. With the two compared states relaxed and with the full k-points, this state lies 98 meV per magnetic atom below parallel spins. The list leaves out further states, from +16.8 up. The atoms that count as magnetic here are 1/7 of the Y.", "In its magnetic order, a distortion strains the crystal by up to 2.7%, which is averaged out in the structure that is given."]}}